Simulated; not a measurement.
{"formula": "AuAl5Te8", "space_group": "P-42m", "property": "Raman spectrum", "method": {"name": "harmonic modes at Γ, from force constants by displacements in r²SCAN+rVV10, and Born charges and Raman tensors by perturbation theory in r²SCAN, with Placzek's formula for a powder's areas at 532 nm and 300 K, off resonance", "program": "The DFT code, with our own scripts for the modes, their symmetries and their areas", "known_error": "In our tests on 40 insulators, half of 110 measured Raman lines were met within 1.4%, and nine in ten within 7%; the line of largest area was the one that is measured strongest in 8 of 10 crystals (whose spectra we took from memory), and no efficiency was set against a measured one."}, "notes": ["Strongest means of largest area. Widths aren't calculated, and a narrow line may stand taller.", "Only a few kinds of bond are examined in naming a mode's motion, so it may also stretch others.", "Polar modes are given at their transverse frequencies, with only the Raman area that is scattered within about 15 cm⁻¹ of those. Their longitudinal and oblique waves scatter at other frequencies, and are left out of the lines, the total and the shares.", "Stability away from Γ wasn't calculated.", "The values leave out spin–orbit coupling.", "The remaining notes are on the crystal's structure and ground state.", "Without spin–orbit coupling, a narrow gap in r²SCAN+rVV10 of a compound of Sb, Te, Hg or Tl can be too wide as well as too narrow."], "caution": "Some of these results are doubtful; see the notes after them.", "values": {"lines_allowed_by_symmetry": 25, "strongest_line_cm-1": 108, "strongest_line_percent_of_area": 42, "strongest_line_efficiency_1e-9_per_cm_per_sr": 5500, "total_efficiency_1e-9_per_cm_per_sr": 13000, "lines": [{"frequency_cm-1": 29, "symmetry": "E", "area_percent_of_strongest": null, "kinetic_energy_and_motion": "Au 51%, Te 44%"}, {"frequency_cm-1": 35, "symmetry": "B2", "area_percent_of_strongest": null, "kinetic_energy_and_motion": "Au 65%, Te 34%"}, {"frequency_cm-1": 54, "symmetry": "E", "area_percent_of_strongest": "<1", "kinetic_energy_and_motion": "Te 81%, Al 17%"}, {"frequency_cm-1": 67, "symmetry": "E", "area_percent_of_strongest": 9, "kinetic_energy_and_motion": "Te 87%"}, {"frequency_cm-1": 70, "symmetry": "A1", "area_percent_of_strongest": 15, "kinetic_energy_and_motion": "Te 92%"}, {"frequency_cm-1": 73, "symmetry": "E", "area_percent_of_strongest": "<1", "kinetic_energy_and_motion": "Te 90%"}, {"frequency_cm-1": 85, "symmetry": "E", "area_percent_of_strongest": 37, "kinetic_energy_and_motion": "Te 89%"}, {"frequency_cm-1": 86, "symmetry": "B1", "area_percent_of_strongest": 3, "kinetic_energy_and_motion": "Te 82%, Al 18%"}, {"frequency_cm-1": 94, "symmetry": "B2", "area_percent_of_strongest": 3, "kinetic_energy_and_motion": "Te 91%"}, {"frequency_cm-1": 108, "symmetry": "A1", "area_percent_of_strongest": 100, "kinetic_energy_and_motion": "Te 100%"}, {"frequency_cm-1": 112, "symmetry": "B2", "area_percent_of_strongest": 3, "kinetic_energy_and_motion": "Te 93%"}, {"frequency_cm-1": 122, "symmetry": "E", "area_percent_of_strongest": 14, "kinetic_energy_and_motion": "Te 74%, Au 25%; stretches Au–Te"}, {"frequency_cm-1": 135, "symmetry": "A1", "area_percent_of_strongest": 6, "kinetic_energy_and_motion": "Te 99%"}, {"frequency_cm-1": 137, "symmetry": "B2", "area_percent_of_strongest": 4, "kinetic_energy_and_motion": "Te 86%; stretches Au–Te"}, {"frequency_cm-1": 145, "symmetry": "A1", "area_percent_of_strongest": 18, "kinetic_energy_and_motion": "Te 100%"}, {"frequency_cm-1": 145, "symmetry": "B1", "area_percent_of_strongest": 3, "kinetic_energy_and_motion": "Te 100%"}, {"frequency_cm-1": 240, "symmetry": "E", "area_percent_of_strongest": 2, "kinetic_energy_and_motion": "Al 81%, Te 19%; stretches Al–Te"}, {"frequency_cm-1": 265, "symmetry": "E", "area_percent_of_strongest": 2, "kinetic_energy_and_motion": "Al 88%; stretches Al–Te"}, {"frequency_cm-1": 283, "symmetry": "B2", "area_percent_of_strongest": "<1", "kinetic_energy_and_motion": "Al 86%; stretches Al–Te"}, {"frequency_cm-1": 286, "symmetry": "B1", "area_percent_of_strongest": "<1", "kinetic_energy_and_motion": "Al 82%, Te 18%; stretches Al–Te"}, {"frequency_cm-1": 304, "symmetry": "E", "area_percent_of_strongest": "<1", "kinetic_energy_and_motion": "Al 84%, Te 16%; stretches Al–Te"}, {"frequency_cm-1": 317, "symmetry": "E", "area_percent_of_strongest": "<1", "kinetic_energy_and_motion": "Al 92%; stretches Al–Te"}, {"frequency_cm-1": 341, "symmetry": "E", "area_percent_of_strongest": "<1", "kinetic_energy_and_motion": "Al 94%; stretches Al–Te"}, {"frequency_cm-1": 352, "symmetry": "B2", "area_percent_of_strongest": "<1", "kinetic_energy_and_motion": "Al 93%; stretches Al–Te"}, {"frequency_cm-1": 363, "symmetry": "A1", "area_percent_of_strongest": 21, "kinetic_energy_and_motion": "Al 91%; stretches Al–Te"}], "optical_modes_by_where_symmetry_allows_them": {"Raman": "5A1 + 3B1", "Raman and infrared": "6B2 + 11E", "neither Raman nor infrared": "3A2"}, "mean_electronic_permittivity": 8.04}, "structure": {"cell": {"a": 5.936, "c": 12.207}, "sites": [["Au", "1a", 0, 0, 0], ["Al", "1b", 0.5, 0.5, 0.5], ["Al", "4m", 0, 0.5, 0.2493], ["Te", "4n", 0.2324, 0.2324, 0.3861], ["Te", "4n", 0.2703, 0.2703, 0.8759]], "relaxed_in": "r²SCAN+rVV10", "starting_structure": "a guess, made by putting other elements into a structure that a learned potential had relaxed, and scaling its cell"}, "ground_state": {"method": "r²SCAN+rVV10", "program": "dft", "energy_above_hull_meV_per_atom": 17, "magnetic_order": "none"}, "notes_on_the_results": {"notes": ["Its lines under 50 cm⁻¹ aren't counted among the strongest, in the shares or in the efficiencies. They lie close to the laser's own line, and their areas go nearly as the inverse square of an unsure frequency. As calculated, and in percent of the strongest line above 50 cm⁻¹, those areas are under 1 at 29 and 14 at 35 cm⁻¹.", "In the vibration at 108 cm⁻¹, with the largest move of an atom taken as 0.1 Å, the first-order changes of length include +0.03 to +0.04 Å for Al–Te (2.60 to 2.69 Å long, and changing most at 2.64) and +0.05 Å for Au–Te (2.73 Å long).", "For the three strongest lines above 50 cm⁻¹, the sites with at least 15% of the kinetic energy are: Te1 (57%) and Te2 (43%) in the A1 line at 108 cm⁻¹; Te1 (79%) in the E line at 85 cm⁻¹; Al2 (91%) in the A1 line at 363 cm⁻¹. An element's sites are numbered in the structure's order.", "With a least direct gap of only 1.27 eV in r²SCAN+rVV10, the Raman strengths are rough, and in our test a gap of 1.2 eV gave ZnO the wrong strongest line. They grow fast as a gap narrows, so any error in the gap shows in them, and a laser of 2.33 eV that is near the real gap, or above it, gives other strengths, by resonance."]}, "run_times": {"this_property": ["r²SCAN+rVV10 finite-difference Γ-point phonons with their ground state (14 atoms, 64 k-points): 3.3 min on 16 vCPUs (Intel Xeon).", "r²SCAN DFPT permittivity and Born charges with their ground state (14 atoms, 64 k-points, further k-points of its own for the field's response): 43 s on 16 vCPUs (AMD EPYC).", "r²SCAN DFPT Raman tensors and χ⁽²⁾ with their ground state (14 atoms, 32 k-points, 196-point k-mesh for the density and further k-points of its own for the field's response): 20 min on 16 vCPUs (Intel Xeon).", "Together these used 6.3 vCPU-hours."]}}